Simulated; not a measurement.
{"film": "amorphous In–Ga–Zn oxide (In:Ga:Zn = 4:2:3)", "defect": "one added F", "series": "Added F atoms in amorphous In–Ga–Zn oxide (In:Ga:Zn = 4:2:3), from site to site", "method": "Plane-wave PAW DFT in our DFT code, at the one k-point (¼, ¼, ¼) and at the film's own fixed lattice. r²SCAN found the structures, with the middle of a smooth cutoff at 330 eV in the searches and then at 540 eV. HSE06, DD-PBE0 and HISS are single points at those structures, at 510 eV. DD-PBE0 has 1/ε∞ = 0.267 of exact exchange, by the film's calculated ε∞, and HISS is a double range-separated hybrid. An even number of electrons was relaxed without spin, and then tested for a lower magnetic state in r²SCAN, but not in the hybrids. \"HSE06, relaxed\" is no single point, but has each structure converged again in HSE06. At each charge DFT relaxed starting structures about the site. Where a first round of those gave a form of the wanted sort, with an even number of electrons, a learned potential proposed more. The lowest form of that sort was taken, which needn't be the lowest in the cell. Where hops were searched, it then settled, step by step, into any lower minimum that it reaches with its charge kept, either over less than 0.2 eV or, if that minimum is no hop away, by a way no higher than its lowest hop. The film wasn't annealed about it. Only the ion F⁻ was searched, between the film's atoms or in the place of an O that it pushes out. The first starts lay within about 3.5 Å of the chosen O, and were followed wherever they relaxed to. A hop moves the defect by over 1.5 Å, or changes which anions are bonded to each other. It keeps its charge all the way, and in r²SCAN has a barrier back of at least 0.15 eV. Ways on which the charge leaves for a band weren't aimed at, and don't count. A move of under 2.5 Å counts only if the ion both loses a metal and gains one. Changing places with an O was hardly searched. A hop may only cross the void that it's in, and leaving that can take several times as much, so the lowest doesn't show how mobile it is. A hop's barrier is r²SCAN's highest saddle over the start, with no zero-point energy or correction for images. Where it has several, those within 0.1 eV of that one were tested too, and some lower ones, as where its prefactor is large. Its rate adds the waiting time over any of them that lengthens the wait by a quarter or more in some method. An untested one may still be the slowest. A rate is along that one way, and counts no time in any minimum but the start. A hop's end may fall further. A single hop may be undone, so these aren't the activation energies of diffusion. Climbing-image nudged elastic bands (NEBs) ran towards the likeliest neighbouring minima. A saddle was sought at each hump, and any that converged was relaxed down both sides, until saddles, or NEBs with no hump, joined the two ends, or a few rounds had run. The lowest hops found are given, with each sort of end in turn. Rates are from harmonic transition-state theory with quantum modes and no thermal expansion, times Skodje and Truhlar's tunnelling factor for a parabolic barrier. A prefactor is one saddle's rate divided by exp(−barrier/kT), so it includes the zero-point energy, which the barrier leaves out. Every method's rate has r²SCAN's prefactor, in which any other mode within 15 cm⁻¹ of zero counts as 15. The modes are the whole cell's, at the lower cutoff. Structures and charges are r²SCAN's. A way that was still unjoined after a few rounds of NEBs was dropped, unless those put it under every joined hop, in which case more were run. In, Ga and Zn count as bonded to O, F or N within 2.65, 2.35 and 2.5 Å, and to Cl within 0.35 more. Two anions are bonded within 2.1 Å, or 2.3 with Cl. A metal's count of O leaves out an added O₂. Its bond to O is broken or made if it passes that length by 0.15 Å on both sides.", "film's_making": "The film is modelled by 6 cubic, periodic and stoichiometric cells of 168 atoms, with no surface and no hydrogen of their own. A learned potential cooled each from a melt, at 10 K/ps from 1,900 to 700 K, at no pressure. 2 more of this film's cells were dropped for beginning to crystallise. r²SCAN relaxed the cells to zero pressure, though a cube keeps a shear stress of about 1 GPa, and aged them: it put a vacancy (neutral, and +2) or a proton at each O, or a hydride beside each metal atom, relaxed, undid that and relaxed again, and kept any form that was over 0.04 eV lower with no O–O or metal–metal bond. A wider search can still find lower ones. A sputtered or ALD film isn't made so, and its structure may differ.", "known_errors": "At 14 sites of seven such defects in two compositions, r²SCAN's search was repeated with about twice the starts and paths. Two, of F and Cl in an O's place, found lower starts and hadn't ended. Of the others' 14 lowest barriers, eight stayed within 0.05 eV, and six fell, by 3 to 23%, so a lower hop is often missed. Converged again in cells four times as large, in r²SCAN at the lower cutoff, 13 barriers moved by 0.06 eV (root mean square; 4% of their mean), and one of them by about 20%. Another, which moves 26 atoms, didn't converge there. At the same structures, 94 r²SCAN barriers, none of them O₂'s, differed in VASP by 0.05 eV (root mean square; 4% of their mean), and the oxide ion's by 9%. Against the RPA at the same structures, 131 barriers of F, Cl, N₂ and the oxide ion differed by 8% in r²SCAN, 4% in HSE06, 5% in DD-PBE0 and 14% in HISS (root mean squares, over their mean of 1.3 eV). These defects' prefactors weren't tested, and nor was the harmonic approximation.", "lab_check": "We know of no measured barrier or rate that is surely this defect's, so these values are unchecked.", "cell": {"atoms": "In32 Ga16 Zn24 O96", "side_Å": 12.96, "film's_density_g/cm³": 6.04}, "site": "cell 4, site 127, an O that was chosen at random, apart from its cell's others", "charges": [{"charge": "−1", "start": {"it_is": "a fluoride ion", "its_anions": [{"atom": "F", "its_metals_(and_how_many_O_each_has)": "Zn at 2.01 Å (4 O), In at 2.35 Å (6 O), Zn at 2.46 Å (4 O)", "Bader_charge_e": -0.81}]}, "search": "21 relaxations at neighbouring places, 23 NEBs and 24 saddles, some of which may be the same", "hops": [{"hop": "F moves to another place", "its_move_Å": 3.18, "its_metals": {"kept": "none", "lost": "InZn2", "gained": "InGa"}, "saddles_on_the_way": 1, "film's_change": {"furthest_move": "F by 3.18 Å", "move_over_0.5_Å": "1 F", "bonds_broken": "1 In–O"}, "saddle": {"its_unstable_mode_moves_most": "F", "its_anions": [{"atom": "F", "its_metals_(and_how_many_O_each_has)": "Zn at 2.14 Å (4 O), In at 2.26 Å (5 O), Zn at 2.34 Å (4 O)", "Bader_charge_e": -0.81}], "atoms_within_3.5_Å_of_the_moving_F_xyz": "F 0.00 0.00 0.00; Zn 1.59 -1.32 0.56; In 0.31 0.02 -2.24; Zn -0.47 2.27 0.32; O -1.82 1.12 1.28; O 2.06 -0.66 -1.31; O 0.39 -1.67 2.05; O 0.07 2.14 -1.63; In -0.65 0.10 2.78; O -1.85 0.27 -2.52; Ga -3.04 -0.20 0.94", "imaginary_wavenumber_cm⁻¹": 98}, "end": {"it_is": "a fluoride ion", "its_anions": [{"atom": "F", "its_metals_(and_how_many_O_each_has)": "Ga at 1.98 Å (4 O), In at 2.40 Å (5 O)", "Bader_charge_e": -0.8}]}, "end_over_the_start_eV": {"r²SCAN": 0.16, "HSE06": 0.15, "DD-PBE0": 0.15, "HISS": 0.16, "HSE06, relaxed": 0.15}, "barrier_eV": {"r²SCAN": 0.7, "HSE06": 0.71, "DD-PBE0": 0.72, "HISS": 0.8, "HSE06, relaxed": 0.71}, "barrier's_range_across_methods": {"eV": 0.1, "percent_of_their_mean": 14}, "zero-point_change_eV": -0.02, "rates": {"100 °C": {"prefactor_THz": 5.3, "log10_of_the_rate_per_second": {"r²SCAN": 3.3, "HSE06": 3.2, "DD-PBE0": 3.0, "HISS": 2.0, "HSE06, relaxed": 3.1}, "range_in_decades": 1.3}, "250 °C": {"prefactor_THz": 4.8, "log10_of_the_rate_per_second": {"r²SCAN": 6.0, "HSE06": 5.9, "DD-PBE0": 5.8, "HISS": 5.0, "HSE06, relaxed": 5.9}, "range_in_decades": 0.9}, "400 °C": {"prefactor_THz": 4.7, "log10_of_the_rate_per_second": {"r²SCAN": 7.4, "HSE06": 7.4, "DD-PBE0": 7.3, "HISS": 6.7, "HSE06, relaxed": 7.4}, "range_in_decades": 0.7}}}, {"hop": "F moves to another place", "its_move_Å": 4.71, "its_metals": {"kept": "none", "lost": "InZn2", "gained": "InZn2"}, "saddles_on_the_way": 2, "film's_change": {"furthest_move": "F by 4.71 Å", "move_over_0.5_Å": "1 F"}, "saddle": {"its_unstable_mode_moves_most": "F", "its_anions": [{"atom": "F", "its_metals_(and_how_many_O_each_has)": "Zn at 1.97 Å (3 O), Zn at 2.10 Å (4 O), Zn at 2.28 Å (4 O), In at 2.61 Å (5 O)", "Bader_charge_e": -0.79}], "atoms_within_3.5_Å_of_the_moving_F_xyz": "F 0.00 0.00 0.00; Zn -0.28 -1.87 -0.55; Zn -1.00 0.45 1.79; Zn -1.66 1.02 -1.17; O -1.80 -0.91 -1.37; O 0.84 0.02 2.33; O 2.25 0.39 -1.03; In 2.43 -0.12 0.96; O -1.80 2.02 0.61; O -2.65 -0.59 1.60; O 0.42 -2.09 -2.35; Zn -0.51 3.38 -0.14; O -0.89 2.71 -1.96", "imaginary_wavenumber_cm⁻¹": 32}, "end": {"it_is": "a fluoride ion", "its_anions": [{"atom": "F", "its_metals_(and_how_many_O_each_has)": "Zn at 1.97 Å (4 O), Zn at 2.16 Å (4 O), In at 2.63 Å (5 O)", "Bader_charge_e": -0.79}]}, "end_over_the_start_eV": {"r²SCAN": 0.24, "HSE06": 0.13, "DD-PBE0": 0.12, "HISS": 0.04}, "barrier_eV": {"r²SCAN": 1.23, "HSE06": 1.23, "DD-PBE0": 1.24, "HISS": 1.31, "HSE06, relaxed": 1.22}, "barrier's_range_across_methods": {"eV": 0.09, "percent_of_their_mean": 7}, "zero-point_change_eV": -0.01, "rates": {"100 °C": {"prefactor_THz": 13.0, "log10_of_the_rate_per_second": {"r²SCAN": -3.5, "HSE06": -3.5, "DD-PBE0": -3.6, "HISS": -4.6, "HSE06, relaxed": -3.4}, "range_in_decades": 1.2}, "250 °C": {"prefactor_THz": 13.0, "log10_of_the_rate_per_second": {"r²SCAN": 1.3, "HSE06": 1.3, "DD-PBE0": 1.2, "HISS": 0.5, "HSE06, relaxed": 1.3}, "range_in_decades": 0.9}, "400 °C": {"prefactor_THz": 13.0, "log10_of_the_rate_per_second": {"r²SCAN": 3.9, "HSE06": 3.9, "DD-PBE0": 3.8, "HISS": 3.3, "HSE06, relaxed": 3.9}, "range_in_decades": 0.7}}, "notes": ["At the end, relaxing in HSE06 led to another structure, with a move of 0.8 Å, so that has no value."]}], "barriers_of_the_other_hops_that_were_found,_in_r²SCAN_at_the_lower_cutoff_eV": [1.35, 1.8, 2.22, 2.32], "notes": ["r²SCAN's search also met a minimum 0.40 eV under the start, with the defect 5.2 Å away and 1 of the atoms moved by over 0.5 Å."]}], "note_on_the_runs": "A run of rough relaxations has up to four, with the time of all and the steps of the longest.", "run_times": ["rough r²SCAN relaxations of a search, in our DFT code, 6 runs (169 atoms): 299 to 1,003 s each on 4 vCPUs (AMD EPYC, Intel Xeon).", "rough r²SCAN bands, with their saddles and descents, in our DFT code, 23 runs (169 atoms): 678 to 5,767 s each on 4 vCPUs (AMD EPYC, Intel Xeon).", "r²SCAN saddle search and single point, in our DFT code, 2 runs (169 atoms): 391 to 3,306 s each on 8 vCPUs (Intel Xeon).", "single points in HSE06, DD-PBE0, HISS, with the search for lower states, in our DFT code, 3 runs (169 atoms): 44 to 48 s each on one H100.", "HSE06 saddle search and single point, in our DFT code, 2 runs (169 atoms): 32 to 46 s each on one H100.", "r²SCAN relaxation and single point, in our DFT code, 2 runs (169 atoms): 362 to 685 s each on 8 vCPUs (Intel Xeon).", "HSE06 relaxation and single point, in our DFT code, 2 runs (169 atoms): 26 to 31 s each on one H100.", "the whole cell's rough r²SCAN force constants, by finite differences, in our DFT code, 3 runs (169 atoms): 208 to 221 s each on one H100.", "single points in HSE06, DD-PBE0, HISS, with the search for lower states, in our DFT code (169 atoms): 675 s on 16 vCPUs (AMD EPYC)."]}